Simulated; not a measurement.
{"formula": "HfMn4In", "space_group": "F-43m", "property": "magnetic ordering temperature, exchange couplings and magnons", "method": {"name": "r²SCAN linear response, with a classical Monte Carlo", "program": "The DFT code and UppASD 6.0.2"}, "notes": ["The spins are turned slightly, with all the electrons free to relax, and the energy is mapped on E = −Σ J e·e over pairs of unit vectors, so a positive J favours parallel spins.", "The model leaves out anisotropy, which can hold a collinear order against a small gain.", "The Curie–Weiss temperature is much rougher than an ordering temperature, and can have the wrong sign where couplings compete.", "A coupling's neighbours are the number of such pairs that an atom of its first site has, on average.", "The values leave out spin–orbit coupling.", "The remaining notes are on the crystal's structure and ground state.", "r²SCAN can give a metal moments that are too large, or that the real one lacks, and can choose the wrong order.", "r²SCAN's large moments on Mn made several metals' volumes over 5% too large in our tests."], "caution": "Some of these results are doubtful; see the notes after them.", "structure": {"cell": {"a": 7.279}, "sites": [["Hf", "4a", 0, 0, 0], ["Mn", "16e", 0.6245, 0.6245, 0.6245], ["In", "4c", 0.25, 0.25, 0.25]], "relaxed_in": "r²SCAN", "starting_structure": "a guess, made by putting other elements into a known structure and scaling its cell"}, "values": {"neel_temperature_K": null, "mean_field_temperature_K": null, "curie_weiss_temperature_K": -1000, "model_keeps_the_order": false, "magnon_bandwidth_meV": null, "mean_spins_with_what_they_induce_μB": {"Mn": 2.98}, "chief_couplings": [{"pair": "Mn–Mn", "distance_Å": 2.56, "neighbours": 3, "spins": "67% opposed", "J_meV": -86.1}, {"pair": "Mn–Mn", "distance_Å": 2.58, "neighbours": 1, "spins": "parallel", "J_meV": -63.3}, {"pair": "Mn–Mn", "distance_Å": 2.58, "neighbours": 2, "spins": "parallel", "J_meV": 22.8}, {"pair": "Mn–Mn", "distance_Å": 4.46, "neighbours": 4, "spins": "parallel", "J_meV": 4.4}, {"pair": "Mn–Mn", "distance_Å": 4.46, "neighbours": 4, "spins": "opposed", "J_meV": -3.8}, {"pair": "Mn–Mn", "distance_Å": 4.46, "neighbours": 4, "spins": "opposed", "J_meV": -1.7}, {"pair": "Mn–Mn", "distance_Å": 5.15, "neighbours": 2, "spins": "parallel", "J_meV": -15.7}, {"pair": "Mn–Mn", "distance_Å": 5.15, "neighbours": 8, "spins": "opposed", "J_meV": -7.5}, {"pair": "Mn–Mn", "distance_Å": 5.15, "neighbours": 2, "spins": "parallel", "J_meV": 6.0}, {"pair": "Mn–Mn", "distance_Å": 5.75, "neighbours": 6, "spins": "67% opposed", "J_meV": 11.1}, {"pair": "Mn–Mn", "distance_Å": 5.75, "neighbours": 6, "spins": "parallel", "J_meV": 1.2}, {"pair": "Mn–Mn", "distance_Å": 6.81, "neighbours": 24, "spins": "67% opposed", "J_meV": {"from": -2.7, "to": 4.3}}, {"pair": "Mn–Mn", "distance_Å": 7.72, "neighbours": 2, "spins": "parallel", "J_meV": 6.9}, {"pair": "Mn–Mn", "distance_Å": 7.72, "neighbours": 6, "spins": "parallel", "J_meV": 2.7}, {"pair": "Mn–Mn", "distance_Å": 7.72, "neighbours": 10, "spins": "60% opposed", "J_meV": -0.8}]}, "ground_state": {"method": "r²SCAN", "program": "dft", "energy_above_hull_meV_per_atom": 29, "magnetic_order": "antiferromagnetic"}, "notes_on_the_results": {"notes": ["In this calculation it is a metal.", "All of one atom's couplings add up to: Mn +144 meV. In such a sum each counts as positive where it favours this order. The model fades them out between 12 and 24 Å, and each sum is of the faded ones, though the chief couplings are given whole. Pairs that the crystal's symmetry relates have different couplings in this order, which no Heisenberg model on a rigid lattice would give. One cause may be that the order strains the cell, so that the pairs' lengths differ from those listed by up to 0.09 Å. The couplings are therefore averaged, and then add up to: Mn +95.6 meV. In the model, parallel spins lie 177 meV per spin above this order, with the structure held.", "Cooled in UppASD, the model ends in a spiral or canted state, 32 meV per spin below this order. That gain is 40.3% of the cooled state's energy. In that state the Mn–Mn pairs at 2.56 Å that are opposed in this order have a mean cosine of 0.00, and the Mn–Mn pairs at 2.56 Å that are parallel in this order have a mean cosine of −1.00. That is for the averaged couplings. With those that were calculated, a small turn lowers this order's energy markedly, so a canted state or another order may lie lower.", "In a classical Monte Carlo (UppASD) the cooled state orders at 267 K, against 620 K in mean field. Since that state isn't the collinear order that was calculated, neither of its temperatures is given as a value. Couplings from small turns may not hold so far from the calculated order, so they suggest only that turning some spins would lower it.", "The response is on a k-mesh of 500 points, with a smearing of 0.1 eV.", "A metal's distant couplings converge slowly. In our test on 142 metals of up to 16 atoms, by the force theorem, a k-mesh 1.5 times as fine, with the couplings faded out by 36 Å, changed the mean-field temperature by a median 1%. It changed those stiffnesses and magnon speeds that we would give as values by a median 3%, and one in ten by over 14%, and it reversed the order's stability against small turns in 9 of the metals.", "The remaining notes are on the crystal's structure and ground state.", "In its magnetic order, a distortion strains the crystal by up to 0.6% and shifts atoms by up to 0.03 Å, which is averaged out in the structure that is given."]}, "run_times": {"this_property": ["r²SCAN single point (12 atoms, 72 k-points, spin-polarised, light settings): 15 s on 4 vCPUs (AMD EPYC).", "r²SCAN single point with exchange couplings (12 atoms, 500 k-points, spin-polarised): 25 min on 16 vCPUs (Intel Xeon).", "UppASD, classical Heisenberg Monte Carlo temperature scan with the model's ground state (8 spins and 9,616 couplings per cell, supercells of some thousands of spins): 8.2 min on 4 vCPUs (AMD EPYC).", "Together these used 7.2 vCPU-hours."]}}